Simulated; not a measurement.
{"formula": "KAc4F13", "space_group": "I-4", "property": "orbital make-up of the electronic states", "method": {"name": "r²SCAN, with Löwdin's projections of the states", "program": "our DFT code", "known_error": "In our tests on 61 crystals, our DFT code and VASP agreed within 0.05 eV on a centre and 1 point on a share nine times in ten, but another choice of orbitals often changes a share by 10 to 60% of itself, and typically moves a centre by 0.1 eV, or by 0.3 for an early metal's d and 0.7 for a metal's p."}, "notes": ["Our DFT code projects the states on free atoms' orbitals, made orthogonal by Löwdin's method, and our own script averages over energy, so counts and shares are approximate.", "A shell's centre is the mean energy of the middle 80% of its filled states, over all its element's atoms, and its marks are the means around their 10% and 90% points. Its count includes its share of the bonds, so a formally empty shell has one too.", "What a shell has below the lowest energy that is counted, as in the 2s bands of N, O and F, is left out, so its count can be short.", "Energies are from the valence-band top, and states are counted down to −12 eV, or −17 for K 3p. A shell may have gaps between its marks, so its centre is a mean and needn't be a level. Weight in a distant band can pull a mark far out, and the centre too.", "The shares of the highest filled and the lowest empty state are means over any states that are degenerate with them. Those within 0.3 eV can differ, since a flatter band nearby can outweigh that state.", "The d shell of Ac is wide enough to take in part of the neighbours' states, so its weight in the filled states can be too high.", "The f shell of Ac is empty in the free atom, so its count is mixed in from other states, and its weight in the filled states depends much on the projection.", "r²SCAN puts the empty f levels of Ac too low, so their share of the lowest empty states can be too high.", "The values leave out spin–orbit coupling.", "The remaining notes are on the crystal's structure and ground state.", "The gap of a halide in r²SCAN is typically 25 to 35% too narrow, by our tests.", "With spin–orbit coupling a gap in r²SCAN is usually too narrow, so it needn't be nearer the real one than the gap without."], "caution": "Some of these results are doubtful; see the notes after them.", "structure": {"cell": {"a": 9.516, "c": 6.19}, "sites": [["K", "2a", 0, 0, 0], ["Ac", "8g", 0.0959, 0.3058, 0.5132], ["F", "2c", 0, 0.5, 0.25], ["F", "8g", 0.0635, 0.3618, 0.9074], ["F", "8g", 0.1059, 0.8254, 0.7195], ["F", "8g", 0.1097, 0.7814, 0.2651]], "relaxed_in": "r²SCAN", "starting_structure": "a guess, made by putting other elements into another crystal's structure, and relaxing or resizing it with learned potentials"}, "values": {"filled_shells": {"K 3p": {"electrons_per_atom": 6.0, "centre_eV": -9.07, "lower_mark_eV": -9.1, "upper_mark_eV": -9.0}, "Ac 6d": {"electrons_per_atom": 0.8, "centre_eV": -2.03, "lower_mark_eV": -3.1, "upper_mark_eV": -1.1}, "Ac 5f": {"electrons_per_atom": 0.4, "centre_eV": -1.52, "lower_mark_eV": -4.0, "upper_mark_eV": -0.7}, "F 2p": {"electrons_per_atom": 5.6, "centre_eV": -1.26, "lower_mark_eV": -2.4, "upper_mark_eV": -0.4}}, "shares_within_0.3_eV_of_the_valence_band_top_percent": {"F 2p": 95, "the rest": 5}, "shares_within_0.3_eV_of_the_conduction_band_bottom_percent": {"Ac 6d": 12, "Ac 5f": 7, "F 2p": 3, "the rest": 78}, "shares_of_the_highest_filled_state_percent": {"F 2p": 95, "the rest": 5}, "shares_of_the_lowest_empty_state_percent": {"Ac 6d": 8, "Ac 5f": 6, "F 2p": 1, "the rest": 85}}, "ground_state": {"method": "r²SCAN", "program": "our DFT code", "energy_above_hull_meV_per_atom": 7, "magnetic_order": "none"}, "notes_on_the_results": {"notes": ["The highest energy at which K 3p holds most of the states is −9.00 eV, and the next band begins 6.15 eV above that.", "The rest of the states lies in shells that aren't named, such as most elements' outer s, or in no orbital, as between the atoms. At the conduction-band bottom it is so large that the named shells are a poor description. Most metals' empty p shells aren't projected on, so their neighbours' counts and shares take in part of that weight."]}, "run_times": {"this_property": ["Our DFT code, r²SCAN single point with density of states (18 atoms, 5×5×5 k-mesh, 11×11×11 k-mesh for the density of states): 3.0 min on 16 vCPUs (Intel Xeon)."]}}